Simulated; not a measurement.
{"series": "Adsorption of the hydrogen halides on α-cristobalite SiO₂(101) with 4.9 F per nm², beyond DFT", "what_changes": "the halogen", "about": "These values are gathered from the members' own records, and the series may have further members that aren't given here. A pair of members is compared in the methods that have both. The methods disagree on it if two put it in opposite orders, each by more than any stated margin, and it's otherwise too close to tell if one is within that margin. Signs are counted likewise. A percentage is null where the mean size is within the margin. Agreement between methods doesn't show that they're right.", "quantities": [{"quantity": "adsorption energy, in eV", "methods_and_checks": ["Plane-wave PAW DFT, with one adsorbate in a periodic slab's cell. A learned potential proposed the poses, r²SCAN+rVV10 relaxed the best, and the other functionals took its lowest structure, which they relaxed again on metals and left as it was elsewhere, so another form may be lower in them. Each value is for the lowest structure found in which the adsorbate stays whole, counted from the clean slab and the free adsorbate, and is negative for binding. A member that reacted in every start, or in effect in its lowest structure, is missing. Reactions weren't searched for and no barrier was calculated, so a member with no remark on a lower product may be only metastable too. Members can also differ in their cell, as each one's coverage shows, and unlike surfaces in their slab's thickness and in how fully they're ended. The methods beyond DFT are single points on r²SCAN+rVV10's structures. The RPA takes the whole slab and PBEsol's orbitals, and rSE adds renormalised single excitations. A CCSD(T)-corrected value is RPA+rSE's on the slab, or failing that r²SCAN+rVV10's, plus CCSD(T)'s difference from it on a capped cluster."], "members": [{"member": "HF", "note": "0.6 per nm²; hydrogen-bonded; in r²SCAN+rVV10 its class is unchecked against measurements; in CCSD(T) its class is unchecked against measurements", "CCSD(T)-corrected": -0.18, "RPA+rSE": -0.23, "RPA": -0.13, "r²SCAN+rVV10": -0.27, "rev-vdW-DF2": -0.19, "RPBE-D3": -0.16, "HSE06-D3": -0.17, "ωB97M-V": -0.22}, {"member": "HCl", "note": "0.6 per nm²; no bond to the surface; in r²SCAN+rVV10 its class is unchecked against measurements; in CCSD(T) its class is unchecked against measurements", "CCSD(T)-corrected": -0.19, "RPA+rSE": -0.2, "RPA": -0.15, "r²SCAN+rVV10": -0.23, "rev-vdW-DF2": -0.19, "RPBE-D3": -0.2, "HSE06-D3": -0.22, "ωB97M-V": -0.22}], "agreement": {"margin": 0.05, "all methods": {"on_each_member's_sign": {"agree": 2, "disagree": 0}, "on_each_pair's_order": {"agree": 0, "disagree": 0, "too_close_to_tell": 1}}, "RPA+rSE against CCSD(T)-corrected": {"on_each_member's_sign": {"agree": 2, "disagree": 0}, "on_each_pair's_order": {"agree": 0, "disagree": 0, "too_close_to_tell": 1}, "mean_difference": -0.03, "mean_absolute_difference_as_percent_of_the_mean_size": 16.2, "mean_absolute_difference_in_changes_between_members_as_percent_of_their_mean_size": null}, "RPA against CCSD(T)-corrected": {"on_each_member's_sign": {"agree": 2, "disagree": 0}, "on_each_pair's_order": {"agree": 0, "disagree": 0, "too_close_to_tell": 1}, "mean_difference": 0.045, "mean_absolute_difference_as_percent_of_the_mean_size": 24.3, "mean_absolute_difference_in_changes_between_members_as_percent_of_their_mean_size": null}, "r²SCAN+rVV10 against CCSD(T)-corrected": {"on_each_member's_sign": {"agree": 2, "disagree": 0}, "on_each_pair's_order": {"agree": 0, "disagree": 0, "too_close_to_tell": 1}, "mean_difference": -0.065, "mean_absolute_difference_as_percent_of_the_mean_size": 35.1, "mean_absolute_difference_in_changes_between_members_as_percent_of_their_mean_size": null}, "rev-vdW-DF2 against CCSD(T)-corrected": {"on_each_member's_sign": {"agree": 2, "disagree": 0}, "on_each_pair's_order": {"agree": 0, "disagree": 0, "too_close_to_tell": 1}, "mean_difference": -0.005, "mean_absolute_difference_as_percent_of_the_mean_size": 2.7, "mean_absolute_difference_in_changes_between_members_as_percent_of_their_mean_size": null}, "RPBE-D3 against CCSD(T)-corrected": {"on_each_member's_sign": {"agree": 2, "disagree": 0}, "on_each_pair's_order": {"agree": 0, "disagree": 0, "too_close_to_tell": 1}, "mean_difference": 0.005, "mean_absolute_difference_as_percent_of_the_mean_size": 8.1, "mean_absolute_difference_in_changes_between_members_as_percent_of_their_mean_size": null}, "HSE06-D3 against CCSD(T)-corrected": {"on_each_member's_sign": {"agree": 2, "disagree": 0}, "on_each_pair's_order": {"agree": 0, "disagree": 0, "too_close_to_tell": 1}, "mean_difference": -0.01, "mean_absolute_difference_as_percent_of_the_mean_size": 10.8, "mean_absolute_difference_in_changes_between_members_as_percent_of_their_mean_size": null}, "ωB97M-V against CCSD(T)-corrected": {"on_each_member's_sign": {"agree": 2, "disagree": 0}, "on_each_pair's_order": {"agree": 0, "disagree": 0, "too_close_to_tell": 1}, "mean_difference": -0.035, "mean_absolute_difference_as_percent_of_the_mean_size": 18.9, "mean_absolute_difference_in_changes_between_members_as_percent_of_their_mean_size": null}}}]}